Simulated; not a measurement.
{"film": "amorphous In–Y oxide (In:Y = 5:1)", "defect": "an oxygen vacancy", "series": "Oxygen vacancies in amorphous In–Y oxide (In:Y = 5:1), from site to site", "method": "Plane-wave PAW DFT in our DFT code, at the one k-point (¼, ¼, ¼) and at the film's own fixed lattice. r²SCAN found the structures, with the middle of a smooth cutoff at 330 eV in the searches and then at 540 eV. HSE06, DD-PBE0 and HISS are single points at those structures, at 510 eV. DD-PBE0 has 1/ε∞ = 0.248 of exact exchange, by the film's calculated ε∞, and HISS is a double range-separated hybrid. An even number of electrons was relaxed without spin, and then tested for a lower magnetic state in r²SCAN, but in the hybrids only at saddles with a narrow gap. \"HSE06, relaxed\" is no single point, but has each structure converged again in HSE06. At each charge DFT relaxed starting structures about the site, and for a full shell that stayed there a learned potential proposed more. The lowest form at the site was taken, which needn't be the lowest in the cell. Where hops were searched, it then settled, step by step, into any lower minimum that it reaches with its electrons kept, either over less than 0.2 eV or, if that minimum is no hop away, by a way no higher than its lowest hop. Values are for the settled form unless they say otherwise. A vacancy lies at that O site of the perfect film which is left over when all O are matched to those by the least movement, so it can move while trapped electrons stay on some of the same metals. An ionised one often settles at another site, and its main level then includes that move. Annealing, which wasn't done, would let an ionised one find lower sites and the glass close up further about it, and so raise its levels. Where no other start held two electrons, some moved metals or an O by 1 to 3 Å to make room for them, and how fast such a form arises is unknown. A hop moves an O or H by over 1.5 Å to another site, or changes what an H is bonded to. It keeps any trapped electrons at every minimum and saddle on its way, and in r²SCAN has a barrier back of at least 0.15 eV. Its barrier is r²SCAN's highest saddle over the start, with no zero-point energy or correction for images. Where it has several, those within 0.1 eV of that one were tested too, and some lower ones, as where its prefactor is large. Its rate adds the waiting time over any of them that lengthens the wait by a quarter or more in some method. An untested one may still be the slowest. A rate is along that one way, and counts no time in any minimum but the start. A hop's end may fall further. A single hop may be undone, so these aren't the activation energies of diffusion. Climbing-image nudged elastic bands (NEBs) ran towards the likeliest neighbouring minima. A saddle was sought at each hump, and any that converged was relaxed down both sides, until saddles, or NEBs with no hump, joined the two ends, or a few rounds had run. The lowest hops found are given, with each sort of end in turn. Rates are from harmonic transition-state theory with quantum modes and no thermal expansion, times Skodje and Truhlar's tunnelling factor for a parabolic barrier. A prefactor is one saddle's rate divided by exp(−barrier/kT), so it includes the zero-point energy, which the barrier leaves out. Every method's rate has r²SCAN's prefactor, in which any other mode within 15 cm⁻¹ of zero counts as 15. The modes are the whole cell's, at the lower cutoff. Structures and charges are r²SCAN's. A metal counts as bonded to O and to H within 2.65 and 2.45 Å for In and 2.95 and 2.7 Å for Y. A bond to O is broken or made if it passes that by 0.15 Å on both sides. Coordinates are in Å from the O, the vacant site, the H or the middle of two H.", "film's_making": "The film is modelled by 6 cubic and periodic cells of 150 atoms, with no surface and no hydrogen of their own. They're fully oxidised (In at +3, Y at +3), so no cation dopes them, and they have no carriers. A learned potential cooled each from a melt, at 30 K/ps from 1,900 to 700 K, at no pressure. Its cations began mixed at random, and cells so small can't show whether they would separate. 2 more of this film's cells were dropped for beginning to crystallise. r²SCAN relaxed the cells to zero pressure, though a cube keeps a shear stress, mostly of 1 to 2 GPa, and aged them: it put a vacancy (neutral, and +2) or a proton at each O, or a hydride beside each metal atom, relaxed, undid that and relaxed again, and kept forms that were over 0.04 eV lower with no O–O or metal–metal bond. A wider search can still find lower ones. A sputtered or ALD film isn't made so, and its structure may differ.", "known_errors": "A random sample of defects was repeated, across some tens of amorphous oxides of In or Sn with various other cations. At the same structures, 55 r²SCAN barriers differed in VASP by 0.04 eV (root mean square; 5% of their mean). Against the RPA at the same structures, 227 barriers differed by 14% of their mean in r²SCAN, 8% in HSE06, 7% in DD-PBE0 and 18% in HISS (root mean squares). On average r²SCAN's were 7% lower, and HISS's 7% higher. The following tests are of the same methods in amorphous In–Ga–Zn oxides, and not in this film. At 34 sites r²SCAN's search was repeated with twice the effort and another seed. Of their 50 lowest barriers, 37 stayed within 0.05 eV. The rest moved by a median of 24%, and three several-fold, mostly as the defect began in another form. At the full cutoff and with opposite finite differences, 12 hops' r²SCAN prefactors moved by 0.08 of a decade (root mean square; 20%), but the harmonic approximation itself wasn't tested. Converged again in cells eight times as large, in r²SCAN at the lower cutoff, 61 barriers moved by 0.10 eV (root mean square; 12% of their mean), and most where the defect rearranges the film widely. Nine more had saddles whose filled level lay over r²SCAN's conduction edge or within 0.3 eV of it, and at least four of those ionised. Even with their electrons kept at the defect, the nine fell by 25% on average (17% in HSE06 at those structures), and two by over 75%. ", "lab_check": "Nothing that this method gives for defects in this film has been checked against measurements. Against six measured amorphous oxides with Sn or Mg, HSE06's gaps were on average 31% too narrow, and HISS's and DD-PBE0's 12 and 15% off (root mean squares). What follows is of the same method in oxides of In, Ga and Zn alone. We found no measured barrier or rate that is known to be this defect's, so these values are unchecked. Models of films' anneals and transistors' drift that were built on like calculations have missed their tests against measurements.", "cell": {"atoms": "In50 Y10 O90", "side_Å": 12.67, "film's_density_g/cm³": 6.63}, "site": "cell 3, site 62 (In2Y2), an O that was chosen at random, apart from its cell's others", "charges": [{"charge": "+2", "start": {"vacant_O_site_in_the_perfect_film,_which_isn't_the_chosen_one": {"its_metals_(and_how_many_O_each_has)": "In at 2.17 Å (6 O), In at 2.21 Å (6 O), In at 2.21 Å (5 O), In at 2.43 Å (6 O)", "Bader_charge_e": -1.3, "electron's_potential_energy_over_the_mean_at_O_eV": 0.19}}, "search": "26 relaxations at neighbouring places, 33 NEBs and 30 saddles", "hops": [{"hop": "the vacancy moves", "saddles_on_the_way": 1, "film's_change": {"furthest_move": "O by 2.51 Å", "move_over_0.5_Å": "6 O and 2 In", "bonds_broken": "6 In–O and 2 Y–O", "bonds_made": "9 In–O and 2 Y–O"}, "saddle": {"its_unstable_mode_moves_most": "O", "moving_O's_metals": "In at 2.07 Å (5 O), In at 2.09 Å (5 O), In at 2.31 Å (6 O)", "atoms_within_3.5_Å_of_the_moving_O_xyz": "O 0.00 0.00 0.00; In -1.61 1.28 0.27; In 0.10 -1.90 -0.86; In 1.72 1.35 0.74; O 0.20 2.59 -0.08; O 2.59 -0.59 0.59; O -2.58 -0.42 1.43; O -1.98 -1.94 -1.43; In -0.95 0.13 3.09; O 0.57 -3.10 0.80; In 0.91 2.21 -2.23; O 0.94 1.44 2.79; O 2.71 1.46 -1.33; In 1.92 -1.95 2.01; O 1.54 -1.94 -2.36", "imaginary_wavenumber_cm⁻¹": 55}, "end": {"metals_about_the_emptied_site": "In3Y"}, "end_over_the_start_eV": {"r²SCAN": 0.28, "HSE06": 0.47, "DD-PBE0": 0.48, "HISS": 0.78, "HSE06, relaxed": 0.47}, "barrier_eV": {"r²SCAN": 0.75, "HSE06": 0.86, "DD-PBE0": 0.86, "HISS": 1.02, "HSE06, relaxed": 0.87}, "barrier's_range_across_methods": {"eV": 0.27, "percent_of_their_mean": 31}, "zero-point_change_eV": -0.01, "rates": {"100 °C": {"prefactor_THz": 1.0, "log10_of_the_rate_per_second": {"r²SCAN": 1.9, "HSE06": 0.4, "DD-PBE0": 0.4, "HISS": -1.7, "HSE06, relaxed": 0.2}, "range_in_decades": 3.7}, "250 °C": {"prefactor_THz": 0.98, "log10_of_the_rate_per_second": {"r²SCAN": 4.8, "HSE06": 3.7, "DD-PBE0": 3.7, "HISS": 2.2, "HSE06, relaxed": 3.6}, "range_in_decades": 2.6}, "400 °C": {"prefactor_THz": 0.96, "log10_of_the_rate_per_second": {"r²SCAN": 6.4, "HSE06": 5.6, "DD-PBE0": 5.5, "HISS": 4.4, "HSE06, relaxed": 5.4}, "range_in_decades": 2.0}}}, {"hop": "the vacancy moves", "saddles_on_the_way": 2, "film's_change": {"furthest_move": "O by 2.43 Å", "move_over_0.5_Å": "5 O and 1 In", "bonds_broken": "5 In–O and 3 Y–O", "bonds_made": "7 In–O and 2 Y–O"}, "saddle": {"its_unstable_mode_moves_most": "O", "moving_O's_metals": "In at 2.04 Å (6 O), Y at 2.12 Å (6 O), In at 2.27 Å (6 O)", "atoms_within_3.5_Å_of_the_moving_O_xyz": "O 0.00 0.00 0.00; In 0.70 0.84 1.72; Y -0.57 -1.89 -0.76; In -0.02 1.20 -1.92; O 2.02 0.79 -1.57; O -1.57 0.68 2.29; O -0.36 2.75 0.79; In -2.25 1.77 0.59; O -2.35 1.03 -1.48; O -0.68 -0.67 -2.83; O -2.49 -2.07 0.56; Y 2.97 -1.11 -1.02; O 1.33 -2.46 -1.85; O 2.61 1.80 1.25; O 1.83 -0.74 2.86", "imaginary_wavenumber_cm⁻¹": 65}, "end": {"metals_about_the_emptied_site": "In3Y"}, "end_over_the_start_eV": {"r²SCAN": 0.03, "HSE06": 0.24, "DD-PBE0": 0.24, "HISS": 0.55}, "barrier_eV": {"r²SCAN": 0.86, "HSE06": 1.04, "DD-PBE0": 1.04, "HISS": 1.33, "HSE06, relaxed": 1.01}, "barrier's_range_across_methods": {"eV": 0.47, "percent_of_their_mean": 44}, "zero-point_change_eV": -0.08, "rates": {"100 °C": {"prefactor_THz": 1100.0, "log10_of_the_rate_per_second": {"r²SCAN": 3.4, "HSE06": 1.0, "DD-PBE0": 0.9, "HISS": -2.9, "HSE06, relaxed": 1.4}, "range_in_decades": 6.3}, "250 °C": {"prefactor_THz": 850.0, "log10_of_the_rate_per_second": {"r²SCAN": 6.6, "HSE06": 4.9, "DD-PBE0": 4.9, "HISS": 2.1, "HSE06, relaxed": 5.2}, "range_in_decades": 4.5}, "400 °C": {"prefactor_THz": 760.0, "log10_of_the_rate_per_second": {"r²SCAN": 8.4, "HSE06": 7.1, "DD-PBE0": 7.1, "HISS": 4.9, "HSE06, relaxed": 7.3}, "range_in_decades": 3.5}}, "notes": ["At the end, relaxing in HSE06 led to another structure, with a move of 1.3 Å, so that has no value."]}, {"hop": "the vacancy moves", "saddles_on_the_way": 1, "film's_change": {"furthest_move": "O by 1.96 Å", "move_over_0.5_Å": "5 O", "bonds_broken": "4 In–O and 2 Y–O", "bonds_made": "5 In–O and 2 Y–O"}, "saddle": {"its_unstable_mode_moves_most": "O", "moving_O's_metals": "In at 2.13 Å (6 O), In at 2.15 Å (5 O), Y at 2.26 Å (6 O)", "atoms_within_3.5_Å_of_the_moving_O_xyz": "O 0.00 0.00 0.00; In -0.75 -1.02 -1.72; In 0.62 0.56 1.97; Y 0.33 1.96 -1.09; In 2.46 -1.25 -0.52; O 1.43 -0.91 -2.27; O -1.70 0.99 -2.08; O 0.10 2.53 1.34; O 2.46 -0.52 1.44; In -3.01 0.01 1.02; O 0.11 -1.22 2.98; O -2.93 -1.17 -0.70", "imaginary_wavenumber_cm⁻¹": 76}, "end": {"metals_about_the_emptied_site": "In3Y"}, "end_over_the_start_eV": {"r²SCAN": 0.36, "HSE06": 0.35, "DD-PBE0": 0.35, "HISS": 0.39, "HSE06, relaxed": 0.35}, "barrier_eV": {"r²SCAN": 0.89, "HSE06": 0.86, "DD-PBE0": 0.86, "HISS": 0.89, "HSE06, relaxed": 0.86}, "barrier's_range_across_methods": {"eV": 0.03, "percent_of_their_mean": 4}, "zero-point_change_eV": 0.01, "rates": {"100 °C": {"prefactor_THz": 3.2, "log10_of_the_rate_per_second": {"r²SCAN": 0.5, "HSE06": 0.9, "DD-PBE0": 0.8, "HISS": 0.4, "HSE06, relaxed": 0.9}, "range_in_decades": 0.5}, "250 °C": {"prefactor_THz": 3.5, "log10_of_the_rate_per_second": {"r²SCAN": 4.0, "HSE06": 4.3, "DD-PBE0": 4.2, "HISS": 3.9, "HSE06, relaxed": 4.3}, "range_in_decades": 0.3}, "400 °C": {"prefactor_THz": 3.7, "log10_of_the_rate_per_second": {"r²SCAN": 5.9, "HSE06": 6.1, "DD-PBE0": 6.1, "HISS": 5.9, "HSE06, relaxed": 6.1}, "range_in_decades": 0.3}}}]}, {"charge": "0", "start": {"vacant_O_site_in_the_perfect_film,_which_isn't_the_chosen_one": {"its_metals_(and_how_many_O_each_has)": "In at 2.10 Å (5 O), In at 2.16 Å (5 O), In at 2.21 Å (6 O)", "Bader_charge_e": -1.3, "electron's_potential_energy_over_the_mean_at_O_eV": 0.43}, "trapped_electrons": {"of_the_highest_filled_level": "In with 3 O has 35% (and gains 0.92 e)"}}, "search": "19 relaxations at neighbouring places, 20 NEBs and 23 saddles", "ionising": "It can give electrons to the conduction band. In r²SCAN the lowest such way found has its top 0.28 eV over the start. That is only an upper bound, and has no rate, since the band lies well over its true edge at this k-point. That way is lower than any hop that was found at this charge, so in r²SCAN it would probably ionise first.", "hops": [{"hop": "the O about it rearrange, while its electrons stay on the same metal", "saddles_on_the_way": 3, "film's_change": {"furthest_move": "O by 2.66 Å", "move_over_0.5_Å": "11 O and 5 In", "bonds_broken": "11 In–O and 1 Y–O", "bonds_made": "6 In–O and 3 Y–O"}, "saddle": {"its_unstable_mode_moves_most": "O", "moving_O's_metals": "In at 2.04 Å (4 O), Y at 2.08 Å (5 O)", "atoms_within_3.5_Å_of_the_moving_O_xyz": "O 0.00 0.00 0.00; In -0.98 -0.30 1.76; Y 0.63 1.18 -1.59; O -1.03 -0.15 -2.53; O 2.36 1.72 0.08; O -2.35 -1.71 -0.44; In 1.63 -1.92 -1.70; O -0.20 -2.41 1.89; O -0.54 1.71 2.52; Y -2.79 0.38 -1.30; O 1.95 -0.10 -2.71; In -1.20 -3.22 0.24; O 2.86 -2.00 0.13", "imaginary_wavenumber_cm⁻¹": 96}, "end": {"trapped_electrons": {"of_the_highest_filled_level": "In with 3 O has 27% (and gains 0.84 e), In with 5 O has 5% (and gains 0.12 e)", "closest_of_those_metals": "In–In at 3.07 Å, against 4.65 in the perfect film"}, "metals_about_the_emptied_site": "In3Y2"}, "end_over_the_start_eV": {"r²SCAN": 0.35, "HSE06": 0.37, "DD-PBE0": 0.36, "HISS": 0.4, "HSE06, relaxed": 0.35}, "barrier_eV": {"r²SCAN": 1.07, "HSE06": 1.09, "DD-PBE0": 1.08, "HISS": 1.16, "HSE06, relaxed": 1.05}, "barrier's_range_across_methods": {"eV": 0.11, "percent_of_their_mean": 10}, "zero-point_change_eV": -0.02, "rates": {"100 °C": {"prefactor_THz": 54.0, "log10_of_the_rate_per_second": {"r²SCAN": -0.8, "HSE06": -1.0, "DD-PBE0": -0.9, "HISS": -1.9, "HSE06, relaxed": -0.5}, "range_in_decades": 1.5}, "250 °C": {"prefactor_THz": 52.0, "log10_of_the_rate_per_second": {"r²SCAN": 3.4, "HSE06": 3.2, "DD-PBE0": 3.3, "HISS": 2.5, "HSE06, relaxed": 3.6}, "range_in_decades": 1.0}, "400 °C": {"prefactor_THz": 52.0, "log10_of_the_rate_per_second": {"r²SCAN": 5.7, "HSE06": 5.6, "DD-PBE0": 5.6, "HISS": 5.0, "HSE06, relaxed": 5.8}, "range_in_decades": 0.8}}}]}], "note_on_the_runs": "A run of rough relaxations has up to four, with the time of all and the steps of the longest.", "run_times": ["rough r²SCAN relaxations of a search, in our DFT code, 18 runs (149 atoms): 68 to 906 s each on 4 vCPUs (AMD EPYC, Intel Xeon).", "rough r²SCAN bands, with their saddles and descents, in our DFT code, 53 runs (149 atoms): 311 to 3,598 s each on 4 vCPUs (AMD EPYC, Intel Xeon).", "r²SCAN saddle search and single point, in our DFT code, 5 runs (149 atoms): 534 to 923 s each on 8 vCPUs (Intel Xeon).", "single points in HSE06, DD-PBE0, HISS, with the search for lower states, in our DFT code, 8 runs (149 atoms): 39 to 51 s each on one H100.", "HSE06 saddle search and single point, in our DFT code, 4 runs (149 atoms): 26 to 101 s each on one H100.", "r²SCAN relaxation and single point, in our DFT code, 4 runs (149 atoms): 629 to 735 s each on 8 vCPUs (Intel Xeon).", "HSE06 relaxation and single point, in our DFT code, 4 runs (149 atoms): 20 to 32 s each on one H100.", "the whole cell's rough r²SCAN force constants, by finite differences, in our DFT code, 6 runs (149 atoms): 139 to 182 s each on one H100."]}